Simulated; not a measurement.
{"property": "ideal shear strength", "host": "Co", "host_structure": "fcc", "load": "shear on (1 1 1) along [1 1 -2]", "series": ["Ideal strengths of fcc Co", "The ideal strength of fcc crystals in shear on (1 1 1) along [1 1 -2]"], "definition": "The crystal's (1 1 1) planes, whose normal is z, are sheared evenly towards [1 1 -2], which is x, with its atoms and the other five stresses relaxed. The ideal strength is the first peak of the true stress against the engineering strain, along a path that keeps the cell's periodicity and the symmetry that the load leaves. It is an upper bound for a crystal with no defects, and real ones usually fail far below it.", "method": "PBEsol, r²SCAN and RPBE each relaxed the crystal and followed its own path, in VASP 6.6.1 (a patched build), in a cell of 1 atom with 27,000 k-points and Methfessel–Paxton smearing of 0.16 eV. All values are from plane waves to 600 eV and the PAW dataset Co_sv_GW. Stresses were corrected for the basis's Pulay stress. An optimiser of ours relaxed whatever the load's symmetry leaves free, until what was left should change the stress by about 1% or 0.02 GPa, though a point, even the peak, can be some 6% high where the crystal is about to give way. The highest point was then nudged, within that symmetry, and relaxed again more tightly. A fall of under 2% or 0.12 GPa isn't counted as a peak. The peak is the highest calculated point, so its strain can be off by half a step, and its stress can be about 2% low. The runs had collinear spin, from a ferromagnetic start. PBEsol's path was tested near its highest stress, and further back if it was unstable there. The test took the phonons by finite displacements (Phonopy), at the 32 wavevectors of a supercell of 32 atoms with 250 k-points, and long waves in every direction from the elastic constants under that stress. It misses instabilities at other wavevectors, and any that has healed by that strain. Wavevectors are in the conventional cell's reciprocal vectors. There is no spin–orbit coupling, zero-point motion or temperature.", "known_errors": "On the cases calculated so far, the main method missed its check against published measurements, most of them taken from abstracts or at second hand: a crystal's lowest limit in shear differed from the stress at an indenter's first pop-in by 38% (1.9 GPa) at the median of 22 crystals, and was the higher in 12, and the order was right in 83% of the pairs whose measurements differ by over 30%. In a sample of cases, a finer k-mesh with less smearing moved most peaks by under 1%, but several metals' by up to 7%. Where a curve pauses, the mesh can also decide whether that pause counts as the first peak, and so change the value severalfold. Single points in a second code, our DFT code, on the same structures gave most peak stresses within 2%, and all over 1 GPa within 6%. A metal's first slope is less certain than its peak. r²SCAN overstates ferromagnetic metals' moments, so PBEsol is the main method here.", "peak_stress_GPa": {"PBEsol": 6.17, "r2SCAN": 4.69, "RPBE": 4.03}, "agreement": "The methods span 2.14 GPa, or 43% of their mean size.", "strain_at_the_peak_percent": {"PBEsol": 15.7, "r2SCAN": 10.5, "RPBE": 14.0}, "how_the_path_ends": {"PBEsol, r2SCAN and RPBE": "The stress passes through a smooth peak."}, "earlier_instability": "In PBEsol the path becomes unstable at about 9.0% strain and 5.2 GPa, which is 84% of its highest stress, by a soft phonon at q = (0.5, 0.5, 0.5). Beyond that the crystal would leave this path. It may fail there, or turn into a less symmetric form that carries more, which wasn't followed.", "peak_stress_over_modulus_under_this_load_PBEsol": 0.068, "unstrained_crystal": {"space_group": "Fm-3m (225)", "conventional_cell_to_which_the_indices_refer": {"PBEsol": {"a_ang": 3.468}, "r2SCAN": {"a_ang": 3.511}, "RPBE": {"a_ang": 3.555}}, "modulus_under_this_load_from_the_elastic_constants_PBEsol_GPa": 91, "the_same_from_a_parabola_through_the_path's_first_three_points_PBEsol_GPa": 93, "structure_PBEsol": {"cell_ang": [[-0.708, 1.226, 2.002], [-0.708, -1.226, 2.002], [1.416, 0.0, 2.002]], "atoms_ang": ["Co 0.000 0.000 0.000"]}}, "path_PBEsol": {"columns": ["strain_percent", "stress_GPa", "energy_meV_per_atom", "volume_change_percent", "strain_along_z_percent", "the_Co–Co_bond_that_stretches_most_ang", "moment_muB_per_cell"], "rows": ["0.0 | 0.0 | 0.0 | 0.0 | 0.0 | 2.452 | 1.61", "1.4 | 1.22 | 0.6 | 0.0 | 0.0 | 2.467 | 1.61", "3.5 | 2.78 | 3.4 | 0.1 | 0.1 | 2.489 | 1.61", "7.0 | 4.59 | 12.1 | 0.2 | 0.2 | 2.527 | 1.62", "10.5 | 5.63 | 24.0 | 0.4 | 0.3 | 2.565 | 1.62", "12.2 | 5.96 | 30.8 | 0.4 | 0.3 | 2.584 | 1.63", "14.0 | 6.13 | 37.9 | 0.6 | 0.3 | 2.603 | 1.64", "15.7 | 6.17 | 44.8 | 0.7 | 0.4 | 2.622 | 1.64", "17.5 | 6.11 | 52.4 | 0.8 | 0.4 | 2.643 | 1.64", "21.0 | 5.42 | 66.2 | 1.0 | 0.4 | 2.684 | 1.65"]}, "tests_of_stability_PBEsol": {"columns": ["strain_percent", "lowest_phonon", "stiffness_of_the_softest_long_wave_GPa"], "rows": ["7.0 | 2.03 THz at q = (0.5, 0.5, 0.5) | 45.6", "10.5 | 1.71i THz at q = (0.5, 0.5, 0.5) | 37.3", "12.2 | 2.54i THz at q = (0.5, 0.5, 0.5) | 29.0"]}, "path_r2SCAN_strain_percent_and_stress_GPa": "0.0 0.0; 1.4 1.0; 3.5 2.33; 7.0 3.91; 8.8 4.42; 10.5 4.69; 12.2 4.6; 14.0 2.86", "path_RPBE_strain_percent_and_stress_GPa": "0.0 0.0; 1.4 0.96; 3.5 2.19; 7.0 3.47; 10.5 3.88; 12.2 3.97; 14.0 4.03; 15.8 3.94; 17.5 3.69", "at_the_highest_stress_PBEsol": {"space_group": "C2/m (12)", "stresses_xx_yy_zz_yz_xz_xy_GPa_tension_positive": [0.0, 0.0, 0.0, 0.0, 6.17, 0.0], "bonds_in_the_cell_with_their_lengths_unstrained_and_here_ang": ["1 Co–Co: 2.45 to 2.62", "1 Co–Co: 2.45 to 2.54", "2 Co–Co: 2.45 to 2.42", "2 Co–Co: 2.45 to 2.41"], "structure": {"cell_ang": [[-0.372, 1.27, 2.01], [-0.372, -1.27, 2.01], [1.684, 0.0, 2.01]], "atoms_ang": ["Co 0.000 0.000 0.000"]}}, "run_times": ["PBEsol relaxation of the crystal, in VASP (1 atoms): 132 s on 16 vCPUs (AMD EPYC).", "PBEsol relaxations along the path, in VASP, 5 runs (1 atoms): 1,196 to 1,677 s each on 16 vCPUs (AMD EPYC).", "PBEsol phonons and stiffness of the unstrained crystal, in VASP (32 atoms): 4,375 s on 32 vCPUs (AMD EPYC).", "PBEsol phonons and stiffness of the strained crystal, in VASP, 3 runs (32 atoms): 18,596 to 26,597 s each on 32 vCPUs (AMD EPYC).", "r²SCAN relaxation of the crystal, in VASP (1 atoms): 196 s on 16 vCPUs (AMD EPYC).", "r²SCAN relaxations along the path, in VASP, 7 runs (1 atoms): 1,498 to 3,331 s each on 16 vCPUs (AMD EPYC, Intel Xeon).", "RPBE relaxation of the crystal, in VASP (1 atoms): 104 s on 16 vCPUs (AMD EPYC).", "RPBE relaxations along the path, in VASP, 6 runs (1 atoms): 895 to 1,652 s each on 16 vCPUs (AMD EPYC, Intel Xeon)."]}